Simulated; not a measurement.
{"formula": "CaSb2O4", "space_group": "P4_2/mbc", "property": "effective masses", "method": {"name": "r²SCAN without spin–orbit coupling or phonons, as the bare bands' conductivity masses, averaged over each edge's carriers at 300 K", "program": "The DFT code and BoltzTraP2 26.3.1", "known_error": "In our tests against HSE06 with spin–orbit coupling, r²SCAN's mean masses were 8% off for the electrons of 12 semiconductors and 13% off for the holes of nine, which were mostly too light."}, "notes": ["A carrier's mass is the harmonic mean over directions.", "The distance to the next band is the least at one k-point, among the states within 0.1 eV of the edge.", "Spin–orbit coupling on its heavy atoms can change the masses markedly.", "The remaining notes are on the crystal's structure and ground state.", "The gap in r²SCAN is typically 20 to 30% too narrow, by our tests."], "caution": "The crystal's structure or ground state is in some doubt; see the notes after the results.", "values": {"electron_mass_mₑ": 0.95, "electron_masses_by_direction_mₑ": {"in the ab plane": 0.87, "along c": 1.2}, "electron_density_of_states_mass_mₑ": 0.92, "effective_density_of_conduction_states_at_300_K_per_cm3": 2.2e+19, "conduction_bottom_at": "Γ", "distance_to_the_next_conduction_band_eV": 0.4, "hole_mass_mₑ": 1.8, "hole_masses_by_direction_mₑ": {"in the ab plane": 2.0, "along c": 1.5}, "hole_density_of_states_mass_mₑ": 3.1, "effective_density_of_valence_states_at_300_K_per_cm3": 1.4e+20, "valence_top_at": "Γ", "distance_to_the_next_valence_band_eV": 0.0}, "structure": {"cell": {"a": 9.166, "c": 6.24}, "sites": [["Ca", "4d", 0, 0.5, 0.25], ["Sb", "8h", 0.1752, 0.184, 0], ["O", "8g", 0.1832, 0.6832, 0.25], ["O", "8h", 0.1449, 0.3906, 0]], "relaxed_in": "r²SCAN", "starting_structure": "a guess, made by putting other elements into another crystal's structure, and relaxing or resizing it with learned potentials"}, "ground_state": {"method": "r²SCAN", "program": "dft", "energy_above_hull_meV_per_atom": 52, "magnetic_order": "none"}, "notes_on_the_results": {"notes": ["Two bands meet at the valence top, to within 5 meV.", "The remaining notes are on the crystal's structure and ground state.", "Another structure of this formula, one built by analogy with a form of SrBi₂O₄, in space group C2/m, lies 50 meV per atom below the crystal."]}, "run_times": {"this_property": ["r²SCAN single point with band energies, 6 runs (28 atoms, 16 k-points): from 8 s (bands at 24 k-points) to 70 s (bands at 108 k-points) on 16 vCPUs, summing to 3.5 min.", "BoltzTraP2, band interpolation and Boltzmann transport (28 atoms, 7 bands, 339 irreducible k-points): 11 s on 4 vCPUs (AMD EPYC).", "Together these used 56 vCPU-minutes."]}}